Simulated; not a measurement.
{"formula": "La3IrAu", "space_group": "Pnma", "property": "plasma frequency and Fermi velocity", "method": {"name": "r²SCAN", "program": "The DFT code and BoltzTraP2 26.3.1", "known_error": "In our tests on 28 metals, its plasma frequencies missed the measured ones by 13% in the median and were mostly too high, most of all in the magnets Fe and FeSn, at 1.7 and 2.6 times the measured."}, "notes": ["BoltzTraP2 interpolated the bands from 3014 irreducible k-points. The sums over the Fermi surface are at 300 K, without spin–orbit coupling. The plasma frequency is Drude's, unscreened. All electrons are taken to have one mean free path λ, which isn't calculated. Correlations that make electrons heavier are left out."], "values": {"plasma_frequency_eV": 1.94, "rms_fermi_velocity_1e5_m_per_s": 2.07, "resistivity_times_mean_free_path_1e-16_ohm_m2": 29.2, "lowest_plasma_frequency_eV": 1.69, "highest_plasma_frequency_eV": 2.18, "resistivity_times_mean_free_path_along_best_axis_1e-16_ohm_m2": 24.1, "resistivity_times_mean_free_path_along_worst_axis_1e-16_ohm_m2": 37.2}, "structure": {"cell": {"a": 9.039, "b": 4.274, "c": 15.368}, "sites": [["La", "4c", 0.0134, 0.25, 0.1048], ["La", "4c", 0.1699, 0.25, 0.7053], ["La", "4c", 0.354, 0.25, 0.9531], ["Ir", "4c", 0.2943, 0.25, 0.5418], ["Au", "4c", 0.1206, 0.25, 0.3013]], "relaxed_in": "r²SCAN", "starting_structure": "a guess, made by putting other elements into another crystal's structure, and relaxing or resizing it with learned potentials"}, "ground_state": {"method": "r²SCAN", "program": "dft", "energy_above_hull_meV_per_atom": 8, "magnetic_order": "none"}, "notes_on_the_results": {"notes": ["The plasma frequency is 2.18 eV along b, 1.93 along a and 1.69 along c, with a root mean square of 1.94. On their own k-mesh, these sums have 1.00 states per eV and atom at the Fermi level.", "The resistivity times λ is 24.1 × 10⁻¹⁶ Ω m² along b, 29.2 along a and 37.2 along c, with a harmonic mean of 29.2."]}, "run_times": {"this_property": ["r²SCAN single point with band energies, 16 runs (20 atoms, 84 k-points): from 30 s (bands at 180 k-points) to 3.7 min (bands at 571 k-points) on 16 vCPUs, summing to 31 min.", "BoltzTraP2, band interpolation and Boltzmann transport, 6 runs (20 atoms): from 3 s (14 bands, 72 irreducible k-points) to 89 s (14 bands, 3,014 irreducible k-points) on 4 vCPUs, summing to 2.0 min.", "Together these used 8.5 vCPU-hours."]}}